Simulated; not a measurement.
{"material": "Pmn2₁ Cu₂CdSiSe₄(110) on I4₁/amd GdVO₄(110)", "family": "junctions of semiconductors and insulators", "design": {"substrate": "GdVO4", "film": "Cu2CdSiSe4", "fit": 1}, "method": "One abrupt interface between two stoichiometric slabs in vacuum, at 0 K, with the film strained to the substrate. Indices are on the axes of each space group's standard setting. Each crystal was relaxed beforehand in r²SCAN+rVV10 in VASP. The learned potential PET-MAD ranked its faces and endings, and with D3 chose the arrangement, and but for magnetic metals and some other magnets set the film's thinning and inner displacements and each slab's far face, which DFT holds as they are. r²SCAN+rVV10 in our DFT code (PAW, 480 eV, dipole correction) relaxed up to 6 Å on each side of the interface, and the same atoms of each slab alone, for up to three pairs of endings. The values are those of the pair with the highest work of separation less the cost of its two cuts, which is the potential's less what the bare slabs gain in DFT. Band edges are those of the unstrained bulk crystals in HSE06, plus any spin–orbit shift from r²SCAN in VASP, lined up by the atoms' potentials in each slab's middle, and followed to the interface along any field there.", "check_against_measurements": {"summary": "The valence offsets were compared with published measurements on 103 pairs, whatever face was measured, and the conduction offsets on 40, many of them derived from measured gaps. They were 0.91 and 0.93 eV off (root mean square). Half of the valence offsets were within 0.38 eV, but 19 missed by over 1 eV, and the worst by 3.9 eV. Sorted afterwards, those with a face that is said to be made neutral by a partly filled plane, or with a warning of a field, did no better than predicting no change, and those with a gap of over 6 eV were about 1.2 eV off. The work and the dipole are unchecked. About a fifth of the library was added after this comparison: most of its magnets, ordered alloys and semimetals, every crystal of over 24 atoms, and those with Pr, Nd or a noble gas.", "properties": {"valence offset": {"bar": "missed, with a mean error in a change of 0.92 eV, against a bar of 0.35 and 1.76 for predicting no change", "least_change_taken_as_resolved": "0.95 eV"}, "conduction offset": {"bar": "missed, with a mean error in a change of 0.70 eV, against a bar of 0.35 and 1.42 for predicting no change", "least_change_taken_as_resolved": "0.95 eV"}}}, "known_limit": "Where our DFT code holds a lanthanide's 4f shell in the core, it uses pslibrary's PAW files with an added f projector. That projector was set by agreement with VASP, so a repeat in VASP isn't wholly independent.", "warnings": ["The 4f electrons of Gd are held in the core, as for a trivalent atom, by pslibrary's PAW files with an added f projector that was set by agreement with VASP.", "Nothing tests how far the two crystals would react in time, or whether this interface could be grown. Other faces, endings or oxygen contents can give very different values."], "caution": "Some of these results are doubtful; see the notes after them.", "substrate": {"formula": "GdVO4", "space_group": "I4_1/amd", "lattice_lengths_A": [7.159, 7.159, 6.317], "face": "(110)", "cells_in_the_ending": 1, "outer_planes_before_relaxing": "O₂, GdV at 0.9 Å, O₂ at 1.9 Å, O₂ at 2.5 Å", "on_the_relaxed_bare_face": "each element's outermost atom lies at a depth of 0.0 Å for O, 0.9 Å for V and 1.1 Å for Gd", "hse06_gap_eV": 4.46, "r2scan_rvv10_gap_without_spin_orbit_coupling_eV": 3.31, "spin_orbit_coupling_included": true, "bare_ionisation_energy_eV": 8.73, "bare_electron_affinity_eV": 4.27}, "film": {"formula": "Cu2CdSiSe4", "space_group": "Pmn2_1", "lattice_lengths_A": [7.989, 6.775, 6.556], "face": "(110)", "cells_in_the_ending": 1, "outer_planes_before_relaxing": "CdSe, CuSe at 0.4 Å, CuSe at 1.3 Å, SiSe at 1.8 Å", "on_the_relaxed_bare_face": "each element's outermost atom lies at a depth of 0.0 Å for Se, 0.8 Å for Cd, 1.1 Å for Cu and 1.8 Å for Si", "note": "The lattice lengths are the unstrained crystal's, and the bare levels the strained film's.", "hse06_gap_eV": 1.57, "r2scan_rvv10_gap_without_spin_orbit_coupling_eV": 0.8, "spin_orbit_coupling_included": true, "bare_ionisation_energy_eV": 5.31, "bare_electron_affinity_eV": 3.73}, "fit": "1 cell of Cu₂CdSiSe₄(110) on 2 of GdVO₄(110), with [001] along [001], in 64.0 Å² and 176 atoms; the film is strained by −3.4% and −3.7% in the plane and +3.7% along its normal", "values": {"valence_offset_eV": 3.41, "conduction_offset_eV": 0.52, "work_of_separation_J_per_m2": 0.56, "shortest_distance_across_A": 2.04, "interface_dipole_eV": -0.02, "alignment": "staggered (type II), with the lower conduction edge in GdVO₄ and the higher valence edge in Cu₂CdSiSe₄"}, "standard_errors": {"valence_offset_eV": 0.2, "conduction_offset_eV": 0.2, "interface_dipole_eV": 0.2}, "definitions": {"valence_offset_eV": "The film's valence edge less the substrate's.", "conduction_offset_eV": "The film's conduction edge less the substrate's.", "work_of_separation_J_per_m2": "The energy to part the interface into two relaxed slabs, with the film still strained.", "shortest_distance_across_A": "The shortest distance between an atom of the substrate and one of the film.", "interface_dipole_eV": "How far joining raises the film's levels against the substrate's, from where a common vacuum level puts them.", "standard_errors": "Rough allowances for tied endings, a field in a slab, charge in r²SCAN's bands or a semimetal's gap on the k-mesh. They aren't statistical, and leave out the method's own error."}, "search": ["the learned potential PET-MAD, with D3's dispersion, relaxed 32 placings, and has a work of separation of 0.60 J/m² for this one", "GdVO₄ ends, before relaxing and in one cell of its face, in O₂, GdV at 0.9 Å, O₂ at 1.9 Å, O₂ at 2.5 Å", "Cu₂CdSiSe₄ ends, before relaxing and in one cell of its face, in CdSe, CuSe at 0.4 Å, CuSe at 1.3 Å, SiSe at 1.8 Å", "the potential has no spin, and was given Y in place of Gd"], "other_endings": [], "bonding": "shortest distance across 2.04 Å (Cu–O, the film's atom first); contacts within 1.17 times their covalent radii and 0.7 Å of both atoms' shortest: Cu–O 1.6 per nm² at 2.04 Å, Cd–O 3.1 per nm² at 2.28–2.44 Å, Se–Gd 3.1 per nm² at 3.15–3.22 Å", "structure": {"cell_A": [[3.344, 5.359, 0.0], [-8.589, 5.359, 0.0], [0.0, 0.0, 60.48]], "symbols": "O O Gd V O O O O Gd V O O O O Gd V O O O O Gd V O O O O Gd V O O O O Gd V O O O O Gd V O O O O Gd V O O O O Gd V O O O O Gd V O O O O Gd V O O O O Gd V O O O O Gd V O O O O Gd V O O O O Gd V O O O O Gd V O O Cd Se Cu Se Cu Se Si Se Se Si Se Cu Se Cu Se Cd Cd Se Cu Se Cu Se Si Se Se Si Se Cu Se Cu Se Cd Cd Se Cu Se Cu Se Si Se Se Si Se Cu Se Cu Se Cd Cd Se Cu Se Cu Se Si Se Se Si Se Cu Se Cu Se Cd Cd Se Cu Se Cu Se Si Se Se Si Se Cu Se Cu Se Cd", "substrate_atoms": 96, "positions_from_the_learned_potential_A": [[-3.95, 6.59, 6.82], [-1.29, 4.13, 6.81], [-5.61, 5.36, 7.91], [-1.31, 2.68, 7.68], [-5.37, 7.67, 8.63], [0.12, 3.05, 8.64], [-7.21, 5.78, 9.38], [1.96, 4.94, 9.38], [1.67, 2.68, 10.24], [-0.0, 0.0, 10.29], [-0.2, 1.41, 11.21], [-5.05, 9.3, 11.21], [0.55, 3.94, 11.84], [-5.8, 6.78, 11.84], [-1.31, 2.68, 12.77], [-5.61, 5.36, 12.77], [-1.01, 4.93, 13.7], [-4.24, 5.79, 13.7], [-5.55, 8.47, 14.37], [0.3, 2.25, 14.37], [0.0, 0.0, 15.3], [-6.92, 8.04, 15.3], [1.46, 4.1, 16.23], [-6.71, 6.62, 16.23], [-3.72, 6.62, 16.9], [-1.52, 4.1, 16.9], [-5.61, 5.36, 17.83], [-1.31, 2.68, 17.83], [-5.3, 7.6, 18.76], [0.06, 3.11, 18.76], [-7.22, 5.79, 19.43], [1.98, 4.93, 19.43], [1.67, 2.68, 20.36], [3.34, 5.36, 20.36], [-0.19, 1.41, 21.33], [-5.05, 9.28, 21.27], [0.58, 3.93, 22.01], [-5.79, 6.75, 21.9], [-1.32, 2.69, 22.88], [-5.61, 5.36, 22.84], [-1.05, 4.96, 23.78], [-4.26, 5.82, 23.8], [-5.59, 8.51, 24.32], [0.19, 2.27, 24.63], [-5.26, 10.66, 25.22], [-6.85, 7.93, 25.37], [1.82, 3.86, 26.49], [-6.58, 6.38, 25.99], [-1.33, 1.23, 6.82], [-3.91, 9.49, 6.81], [0.36, 5.36, 7.91], [-3.93, 8.04, 7.68], [-2.75, 2.31, 8.63], [-2.5, 8.41, 8.64], [-1.24, 5.78, 9.38], [-4.01, 4.94, 9.38], [-4.29, 2.68, 10.24], [-2.62, 5.36, 10.29], [-2.82, 6.77, 11.21], [-2.42, 3.94, 11.21], [-5.41, 3.94, 11.84], [0.17, 6.78, 11.84], [-3.93, 8.04, 12.77], [0.36, 5.36, 12.77], [-6.97, 4.93, 13.7], [1.73, 5.79, 13.7], [-2.93, 3.11, 14.37], [-2.32, 7.6, 14.37], [-2.62, 5.36, 15.3], [-4.29, 2.68, 15.3], [-4.51, 4.1, 16.23], [-0.74, 6.62, 16.23], [-1.1, 1.26, 16.9], [-4.15, 9.46, 16.9], [0.36, 5.36, 17.83], [-3.93, 8.04, 17.83], [-2.68, 2.25, 18.76], [-2.57, 8.47, 18.76], [-1.26, 5.79, 19.43], [-3.99, 4.93, 19.43], [-0.95, 8.04, 20.36], [-2.62, 5.36, 20.36], [-2.8, 6.78, 21.3], [-2.42, 3.94, 21.3], [-5.37, 3.94, 21.95], [0.18, 6.77, 21.95], [-3.93, 8.04, 22.81], [0.35, 5.37, 22.89], [-7.04, 4.92, 23.69], [1.69, 5.82, 23.86], [-2.9, 3.18, 24.46], [-2.4, 7.68, 24.47], [-2.65, 5.46, 25.27], [-4.3, 2.73, 25.37], [-4.37, 4.17, 26.33], [-0.81, 6.65, 26.19], [0.96, 5.1, 52.87], [-1.58, 2.04, 53.67], [0.35, 1.43, 52.52], [-6.39, 8.22, 52.97], [-2.35, 7.31, 51.59], [-4.57, 3.7, 52.54], [-2.49, 3.17, 51.89], [-1.34, 5.14, 51.69], [-7.64, 5.13, 51.02], [-5.59, 8.63, 50.89], [-4.31, 6.8, 50.5], [-5.36, 4.57, 50.49], [-2.38, 2.12, 49.82], [-0.02, 5.31, 49.72], [1.52, 3.58, 49.17], [0.07, 1.39, 49.15], [-3.15, 7.17, 48.22], [-5.15, 4.05, 48.17], [-2.91, 3.37, 47.81], [-1.45, 5.21, 47.7], [-6.04, 9.04, 47.01], [-8.17, 5.69, 46.73], [-5.97, 5.23, 46.4], [-4.82, 7.18, 46.2], [-2.61, 2.08, 45.84], [-0.52, 5.55, 45.64], [0.86, 3.78, 45.3], [-0.41, 1.8, 45.02], [-5.88, 4.23, 44.33], [-3.54, 7.45, 44.23], [-1.94, 5.75, 43.86], [-3.36, 3.56, 43.82], [1.84, 4.05, 42.86], [-0.15, 0.93, 42.81], [-6.51, 5.61, 42.45], [-5.04, 7.45, 42.34], [-1.04, 5.93, 41.65], [-3.17, 2.57, 41.38], [-0.98, 2.12, 41.04], [0.17, 4.06, 40.84], [-6.21, 4.32, 40.48], [-4.11, 7.8, 40.28], [-2.74, 6.02, 39.94], [-4.01, 4.05, 39.66], [-0.88, 1.12, 38.97], [1.46, 4.33, 38.87], [-5.53, 8.0, 38.5], [-6.95, 5.8, 38.46], [-1.75, 6.29, 37.5], [-3.74, 3.17, 37.45], [-1.51, 2.49, 37.09], [-0.05, 4.33, 36.98], [-4.64, 8.17, 36.29], [-6.77, 4.81, 36.02], [-4.57, 4.36, 35.68], [-3.42, 6.3, 35.48], [-1.21, 1.2, 35.12], [0.89, 4.68, 34.92], [-6.33, 8.26, 34.58], [-7.6, 6.29, 34.3], [-4.47, 3.36, 33.62], [-2.14, 6.58, 33.51], [-0.55, 4.87, 33.16], [-1.98, 2.7, 33.15], [-5.28, 8.43, 32.12], [-7.3, 5.34, 32.15], [-5.05, 4.73, 31.7], [-3.53, 6.55, 31.54], [0.09, 4.9, 30.83], [-1.82, 1.54, 30.83], [0.39, 1.21, 30.44], [1.56, 3.13, 30.19], [-4.73, 3.54, 29.7], [-2.54, 6.94, 29.47], [-1.19, 5.23, 28.87], [-2.38, 3.51, 29.76], [-8.19, 5.61, 28.4], [-5.71, 8.75, 28.24], [-3.92, 7.26, 27.68], [-5.63, 5.23, 27.85]], "relaxed_positions_A": [[-3.95, 6.59, 6.82], [-1.29, 4.13, 6.81], [-5.61, 5.36, 7.91], [-1.31, 2.68, 7.68], [-5.37, 7.67, 8.63], [0.12, 3.05, 8.64], [-7.21, 5.78, 9.38], [1.96, 4.94, 9.38], [1.67, 2.68, 10.24], [-0.0, 0.0, 10.29], [-0.2, 1.41, 11.21], [-5.05, 9.3, 11.21], [0.55, 3.94, 11.84], [-5.8, 6.78, 11.84], [-1.31, 2.68, 12.77], [-5.61, 5.36, 12.77], [-1.01, 4.93, 13.7], [-4.24, 5.79, 13.7], [-5.55, 8.47, 14.37], [0.3, 2.25, 14.37], [0.0, 0.0, 15.3], [-6.92, 8.04, 15.3], [1.46, 4.1, 16.23], [-6.71, 6.62, 16.23], [-3.72, 6.62, 16.9], [-1.52, 4.1, 16.9], [-5.61, 5.36, 17.83], [-1.31, 2.68, 17.83], [-5.3, 7.6, 18.76], [0.06, 3.11, 18.76], [-7.22, 5.79, 19.43], [1.98, 4.93, 19.43], [1.67, 2.68, 20.36], [3.34, 5.36, 20.36], [-0.2, 1.4, 21.32], [-5.04, 9.29, 21.26], [0.58, 3.94, 22.02], [-5.79, 6.74, 21.92], [-1.31, 2.69, 22.93], [-5.61, 5.36, 22.88], [-1.04, 4.97, 23.81], [-4.26, 5.82, 23.84], [-5.61, 8.52, 24.35], [0.18, 2.27, 24.67], [-5.26, 10.66, 25.32], [-6.86, 7.93, 25.4], [1.79, 3.84, 26.53], [-6.57, 6.37, 25.99], [-1.33, 1.23, 6.82], [-3.91, 9.49, 6.81], [0.36, 5.36, 7.91], [-3.93, 8.04, 7.68], [-2.75, 2.31, 8.63], [-2.5, 8.41, 8.64], [-1.24, 5.78, 9.38], [-4.01, 4.94, 9.38], [-4.29, 2.68, 10.24], [-2.62, 5.36, 10.29], [-2.82, 6.77, 11.21], [-2.42, 3.94, 11.21], [-5.41, 3.94, 11.84], [0.17, 6.78, 11.84], [-3.93, 8.04, 12.77], [0.36, 5.36, 12.77], [-6.97, 4.93, 13.7], [1.73, 5.79, 13.7], [-2.93, 3.11, 14.37], [-2.32, 7.6, 14.37], [-2.62, 5.36, 15.3], [-4.29, 2.68, 15.3], [-4.51, 4.1, 16.23], [-0.74, 6.62, 16.23], [-1.1, 1.26, 16.9], [-4.15, 9.46, 16.9], [0.36, 5.36, 17.83], [-3.93, 8.04, 17.83], [-2.68, 2.25, 18.76], [-2.57, 8.47, 18.76], [-1.26, 5.79, 19.43], [-3.99, 4.93, 19.43], [-0.95, 8.04, 20.36], [-2.62, 5.36, 20.36], [-2.82, 6.78, 21.29], [-2.41, 3.95, 21.29], [-5.36, 3.94, 21.98], [0.17, 6.77, 21.97], [-3.93, 8.04, 22.86], [0.35, 5.37, 22.91], [-7.04, 4.92, 23.72], [1.69, 5.82, 23.89], [-2.9, 3.2, 24.5], [-2.39, 7.68, 24.52], [-2.64, 5.46, 25.4], [-4.29, 2.74, 25.42], [-4.39, 4.17, 26.38], [-0.77, 6.66, 26.24], [0.94, 5.08, 52.9], [-1.59, 2.02, 53.7], [0.33, 1.41, 52.55], [-6.41, 8.2, 53.0], [-2.36, 7.29, 51.62], [-4.59, 3.68, 52.57], [-2.5, 3.15, 51.93], [-1.36, 5.12, 51.73], [-7.65, 5.11, 51.06], [-5.61, 8.61, 50.92], [-4.33, 6.78, 50.53], [-5.37, 4.55, 50.53], [-2.4, 2.1, 49.85], [-0.03, 5.29, 49.76], [1.5, 3.56, 49.21], [0.06, 1.37, 49.19], [-3.17, 7.15, 48.25], [-5.16, 4.03, 48.2], [-2.93, 3.35, 47.84], [-1.47, 5.19, 47.74], [-6.06, 9.02, 47.04], [-8.19, 5.67, 46.77], [-5.99, 5.21, 46.43], [-4.84, 7.16, 46.24], [-2.63, 2.06, 45.88], [-0.53, 5.53, 45.67], [0.84, 3.76, 45.33], [-0.43, 1.78, 45.05], [-5.89, 4.21, 44.37], [-3.56, 7.43, 44.27], [-1.96, 5.73, 43.9], [-3.38, 3.54, 43.86], [1.83, 4.03, 42.89], [-0.17, 0.91, 42.84], [-6.52, 5.59, 42.48], [-5.06, 7.43, 42.38], [-1.06, 5.91, 41.68], [-3.19, 2.55, 41.41], [-0.99, 2.1, 41.07], [0.16, 4.04, 40.88], [-6.22, 4.3, 40.52], [-4.13, 7.78, 40.31], [-2.75, 6.0, 39.97], [-4.02, 4.03, 39.69], [-0.9, 1.09, 39.01], [1.44, 4.31, 38.91], [-5.55, 7.98, 38.54], [-6.97, 5.78, 38.5], [-1.76, 6.27, 37.53], [-3.76, 3.15, 37.48], [-1.52, 2.47, 37.12], [-0.06, 4.31, 37.02], [-4.65, 8.15, 36.33], [-6.78, 4.79, 36.05], [-4.58, 4.34, 35.71], [-3.44, 6.28, 35.52], [-1.23, 1.18, 35.16], [0.87, 4.66, 34.95], [-6.35, 8.24, 34.61], [-7.62, 6.27, 34.33], [-4.49, 3.34, 33.65], [-2.15, 6.56, 33.55], [-0.55, 4.87, 33.16], [-1.99, 2.72, 33.22], [-5.3, 8.47, 32.19], [-7.28, 5.35, 32.16], [-5.03, 4.71, 31.75], [-3.57, 6.56, 31.58], [0.16, 4.92, 30.84], [-1.83, 1.57, 30.87], [0.38, 1.23, 30.49], [1.58, 3.13, 30.21], [-4.78, 3.51, 29.74], [-2.58, 6.91, 29.52], [-1.21, 5.21, 28.91], [-2.44, 3.48, 29.74], [-8.21, 5.65, 28.42], [-5.74, 8.81, 28.24], [-3.96, 7.27, 27.71], [-5.65, 5.24, 27.94]], "largest_force_eV_per_A": 0.033}, "notes_on_the_results": {"warnings": ["In r²SCAN's narrower gaps the two crystals' bands overlap, so charge that passes between them may make the offsets too small."]}, "run_times": ["structure search with the learned potential PET-MAD and D3 (176 atoms): 476 s on 16 vCPUs (AMD EPYC).", "r²SCAN+rVV10 potentials and edges of a bulk crystal in our DFT code (12 atoms): 6 s on 16 vCPUs (AMD EPYC).", "HSE06 band edges of a bulk crystal in our DFT code (12 atoms): 31 s on 16 vCPUs (AMD EPYC).", "r²SCAN+rVV10 potentials and edges of a bulk crystal in our DFT code (16 atoms): 9 s on 16 vCPUs (AMD EPYC).", "HSE06 band edges of a bulk crystal in our DFT code (16 atoms): 16 s on 16 vCPUs (AMD EPYC).", "r²SCAN+rVV10 relaxation of a slab in our DFT code, 2 runs (96 to 176 atoms): 672 to 7,628 s each on 16 vCPUs (AMD EPYC, Intel Xeon).", "r²SCAN+rVV10 single point of a slab in our DFT code, 2 runs (96 to 176 atoms): 219 to 2,832 s each on 16 vCPUs (Intel Xeon).", "r²SCAN+rVV10 relaxation of a slab in our DFT code (80 atoms): 154 s on 16 vCPUs (AMD EPYC).", "r²SCAN+rVV10 single point of a slab in our DFT code (80 atoms): 89 s on 16 vCPUs (Intel Xeon)."]}